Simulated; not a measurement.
{"film": "amorphous In–Ga–Zn oxide (In:Ga:Zn = 2:2:1)", "defect": "one added F", "series": "Added F atoms in amorphous In–Ga–Zn oxide (In:Ga:Zn = 2:2:1), from site to site", "method": "Plane-wave PAW DFT in our DFT code, at the one k-point (¼, ¼, ¼) and at the film's own fixed lattice. r²SCAN found the structures, with the middle of a smooth cutoff at 330 eV in the searches and then at 540 eV. HSE06, DD-PBE0 and HISS are single points at those structures, at 510 eV. DD-PBE0 has 1/ε∞ = 0.278 of exact exchange, by the film's calculated ε∞, and HISS is a double range-separated hybrid. An even number of electrons was relaxed without spin, and then tested for a lower magnetic state in r²SCAN, but not in the hybrids. \"HSE06, relaxed\" is no single point, but has each structure converged again in HSE06. At each charge DFT relaxed starting structures about the site. Where a first round of those gave a form of the wanted sort, with an even number of electrons, a learned potential proposed more. The lowest form of that sort was taken, which needn't be the lowest in the cell. Where hops were searched, it then settled, step by step, into any lower minimum that it reaches with its charge kept, either over less than 0.2 eV or, if that minimum is no hop away, by a way no higher than its lowest hop. The film wasn't annealed about it. Only the ion F⁻ was searched, between the film's atoms or in the place of an O that it pushes out. The first starts lay within about 3.5 Å of the chosen O, and were followed wherever they relaxed to. A hop moves the defect by over 1.5 Å, or changes which anions are bonded to each other. It keeps its charge all the way, and in r²SCAN has a barrier back of at least 0.15 eV. Ways on which the charge leaves for a band weren't aimed at, and don't count. A move of under 2.5 Å counts only if the ion both loses a metal and gains one. Changing places with an O was hardly searched. A hop may only cross the void that it's in, and leaving that can take several times as much, so the lowest doesn't show how mobile it is. A hop's barrier is r²SCAN's highest saddle over the start, with no zero-point energy or correction for images. Where it has several, those within 0.1 eV of that one were tested too, and some lower ones, as where its prefactor is large. Its rate adds the waiting time over any of them that lengthens the wait by a quarter or more in some method. An untested one may still be the slowest. A rate is along that one way, and counts no time in any minimum but the start. A hop's end may fall further. A single hop may be undone, so these aren't the activation energies of diffusion. Climbing-image nudged elastic bands (NEBs) ran towards the likeliest neighbouring minima. A saddle was sought at each hump, and any that converged was relaxed down both sides, until saddles, or NEBs with no hump, joined the two ends, or a few rounds had run. The lowest hops found are given, with each sort of end in turn. Rates are from harmonic transition-state theory with quantum modes and no thermal expansion, times Skodje and Truhlar's tunnelling factor for a parabolic barrier. A prefactor is one saddle's rate divided by exp(−barrier/kT), so it includes the zero-point energy, which the barrier leaves out. Every method's rate has r²SCAN's prefactor, in which any other mode within 15 cm⁻¹ of zero counts as 15. The modes are the whole cell's, at the lower cutoff. Structures and charges are r²SCAN's. A way that was still unjoined after a few rounds of NEBs was dropped, unless those put it under every joined hop, in which case more were run. In, Ga and Zn count as bonded to O, F or N within 2.65, 2.35 and 2.5 Å, and to Cl within 0.35 more. Two anions are bonded within 2.1 Å, or 2.3 with Cl. A metal's count of O leaves out an added O₂. Its bond to O is broken or made if it passes that length by 0.15 Å on both sides.", "film's_making": "The film is modelled by 8 cubic, periodic and stoichiometric cells of 168 atoms, with no surface and no hydrogen of their own. A learned potential cooled each from a melt, at 10 K/ps from 1,900 to 700 K, at no pressure. r²SCAN relaxed the cells to zero pressure, though a cube keeps a shear stress of about 1 GPa, and aged them: it put a vacancy (neutral, and +2) or a proton at each O, or a hydride beside each metal atom, relaxed, undid that and relaxed again, and kept any form that was over 0.04 eV lower with no O–O or metal–metal bond. A wider search can still find lower ones. A sputtered or ALD film isn't made so, and its structure may differ.", "known_errors": "At 14 sites of seven such defects in two compositions, r²SCAN's search was repeated with about twice the starts and paths. Two, of F and Cl in an O's place, found lower starts and hadn't ended. Of the others' 14 lowest barriers, eight stayed within 0.05 eV, and six fell, by 3 to 23%, so a lower hop is often missed. Converged again in cells four times as large, in r²SCAN at the lower cutoff, 13 barriers moved by 0.06 eV (root mean square; 4% of their mean), and one of them by about 20%. Another, which moves 26 atoms, didn't converge there. At the same structures, 94 r²SCAN barriers, none of them O₂'s, differed in VASP by 0.05 eV (root mean square; 4% of their mean), and the oxide ion's by 9%. Against the RPA at the same structures, 131 barriers of F, Cl, N₂ and the oxide ion differed by 8% in r²SCAN, 4% in HSE06, 5% in DD-PBE0 and 14% in HISS (root mean squares, over their mean of 1.3 eV). These defects' prefactors weren't tested, and nor was the harmonic approximation.", "lab_check": "We know of no measured barrier or rate that is surely this defect's, so these values are unchecked.", "cell": {"atoms": "In28 Ga28 Zn14 O98", "side_Å": 13.07, "film's_density_g/cm³": 5.88}, "site": "cell 4, site 126, an O that was chosen at random, apart from its cell's others", "charges": [{"charge": "−1", "start": {"it_is": "a fluoride ion", "its_anions": [{"atom": "F", "its_metals_(and_how_many_O_each_has)": "In at 2.19 Å (4 O), In at 2.25 Å (4 O), In at 2.56 Å (4 O)", "Bader_charge_e": -0.8}]}, "search": "21 relaxations at neighbouring places, 32 NEBs and 25 saddles, some of which may be the same", "hops": [{"hop": "F moves to another place", "its_move_Å": 2.52, "its_metals": {"kept": "none", "lost": "In3", "gained": "InGa"}, "saddles_on_the_way": 2, "film's_change": {"furthest_move": "F by 2.52 Å", "move_over_0.5_Å": "1 F, 2 In and 4 O", "bonds_broken": "1 In–O", "bonds_made": "5 In–O"}, "saddle": {"its_unstable_mode_moves_most": "F", "its_anions": [{"atom": "F", "its_metals_(and_how_many_O_each_has)": "In at 2.10 Å (4 O)", "Bader_charge_e": -0.8}], "atoms_within_3.5_Å_of_the_moving_F_xyz": "F 0.00 0.00 0.00; In -1.24 -0.35 1.65; O -1.41 -2.16 0.70; O 0.49 0.45 2.70; Ga 0.30 -2.75 0.44; Ga 1.98 -0.49 2.21; O 1.30 -2.62 -1.05; O 1.29 -2.19 1.89; O -2.01 1.56 1.96; O 3.12 -0.34 0.79; O 0.29 3.17 1.01; In -0.82 3.24 -0.71; In 2.92 -1.38 -1.17", "imaginary_wavenumber_cm⁻¹": 80}, "end": {"it_is": "a fluoride ion", "its_anions": [{"atom": "F", "its_metals_(and_how_many_O_each_has)": "Ga at 1.97 Å (4 O), In at 2.19 Å (5 O)", "Bader_charge_e": -0.79}]}, "end_over_the_start_eV": {"r²SCAN": 0.11, "HSE06": 0.22, "DD-PBE0": 0.24, "HISS": 0.38, "HSE06, relaxed": 0.23}, "barrier_eV": {"r²SCAN": 0.52, "HSE06": 0.5, "DD-PBE0": 0.51, "HISS": 0.57, "HSE06, relaxed": 0.5}, "barrier's_range_across_methods": {"eV": 0.07, "percent_of_their_mean": 14}, "zero-point_change_eV": -0.01, "rates": {"100 °C": {"prefactor_THz": 4.9, "log10_of_the_rate_per_second": {"r²SCAN": 5.6, "HSE06": 5.9, "DD-PBE0": 5.8, "HISS": 5.0, "HSE06, relaxed": 5.9}, "range_in_decades": 1.0}, "250 °C": {"prefactor_THz": 4.8, "log10_of_the_rate_per_second": {"r²SCAN": 7.6, "HSE06": 7.9, "DD-PBE0": 7.8, "HISS": 7.2, "HSE06, relaxed": 7.8}, "range_in_decades": 0.7}, "400 °C": {"prefactor_THz": 4.8, "log10_of_the_rate_per_second": {"r²SCAN": 8.8, "HSE06": 8.9, "DD-PBE0": 8.9, "HISS": 8.4, "HSE06, relaxed": 8.9}, "range_in_decades": 0.5}}}, {"hop": "F moves to another place", "its_move_Å": 1.66, "its_metals": {"kept": "In", "lost": "In2", "gained": "Ga"}, "saddles_on_the_way": 2, "film's_change": {"furthest_move": "F by 1.66 Å", "move_over_0.5_Å": "1 F, 2 In and 1 O", "bonds_broken": "1 In–O", "bonds_made": "3 In–O"}, "saddle": {"its_unstable_mode_moves_most": "F", "its_anions": [{"atom": "F", "its_metals_(and_how_many_O_each_has)": "In at 2.14 Å (4 O)", "Bader_charge_e": -0.8}], "atoms_within_3.5_Å_of_the_moving_F_xyz": "F 0.00 0.00 0.00; In -0.71 2.01 0.12; Ga 1.37 0.52 -2.01; O 0.52 2.11 -1.58; O 0.34 2.29 1.86; O 0.07 -0.34 -3.01; O -2.50 0.26 -1.78; O 2.82 -0.49 -1.44; In -1.33 -1.28 2.66; O 0.48 -0.44 3.34; O -2.00 0.68 2.67; O -1.31 -2.87 1.42", "imaginary_wavenumber_cm⁻¹": 113}, "end": {"it_is": "a fluoride ion", "its_anions": [{"atom": "F", "its_metals_(and_how_many_O_each_has)": "Ga at 1.98 Å (4 O), In at 2.30 Å (4 O)", "Bader_charge_e": -0.79}]}, "end_over_the_start_eV": {"r²SCAN": 0.42, "HSE06": 0.47, "DD-PBE0": 0.49, "HISS": 0.63, "HSE06, relaxed": 0.48}, "barrier_eV": {"r²SCAN": 0.64, "HSE06": 0.62, "DD-PBE0": 0.63, "HISS": 0.7, "HSE06, relaxed": 0.61}, "barrier's_range_across_methods": {"eV": 0.09, "percent_of_their_mean": 14}, "zero-point_change_eV": -0.01, "rates": {"100 °C": {"prefactor_THz": 8.1, "log10_of_the_rate_per_second": {"r²SCAN": 4.3, "HSE06": 4.5, "DD-PBE0": 4.4, "HISS": 3.4, "HSE06, relaxed": 4.6}, "range_in_decades": 1.2}, "250 °C": {"prefactor_THz": 8.1, "log10_of_the_rate_per_second": {"r²SCAN": 6.7, "HSE06": 6.9, "DD-PBE0": 6.8, "HISS": 6.2, "HSE06, relaxed": 7.0}, "range_in_decades": 0.8}, "400 °C": {"prefactor_THz": 8.1, "log10_of_the_rate_per_second": {"r²SCAN": 8.1, "HSE06": 8.3, "DD-PBE0": 8.2, "HISS": 7.7, "HSE06, relaxed": 8.3}, "range_in_decades": 0.7}}}], "barriers_of_the_other_hops_that_were_found,_in_r²SCAN_at_the_lower_cutoff_eV": [1.53, 2.01, 2.1, 2.71]}], "note_on_the_runs": "A run of rough relaxations has up to four, with the time of all and the steps of the longest.", "run_times": ["rough r²SCAN relaxations of a search, in our DFT code, 6 runs (169 atoms): 293 to 1,562 s each on 4 vCPUs (AMD EPYC, Intel Xeon).", "rough r²SCAN bands, with their saddles and descents, in our DFT code, 32 runs (169 atoms): 238 to 6,252 s each on 4 vCPUs (AMD EPYC, Intel Xeon).", "r²SCAN saddle search and single point, in our DFT code, 2 runs (169 atoms): 263 to 329 s each on 8 vCPUs (AMD EPYC).", "single points in HSE06, DD-PBE0, HISS, with the search for lower states, in our DFT code, 4 runs (169 atoms): 987 to 1,182 s each on 16 vCPUs (AMD EPYC).", "HSE06 saddle search and single point, in our DFT code, 2 runs (169 atoms): 952 to 1,071 s each on 16 vCPUs (AMD EPYC, Intel Xeon).", "r²SCAN relaxation and single point, in our DFT code, 2 runs (169 atoms): 231 to 449 s each on 8 vCPUs (AMD EPYC, Intel Xeon).", "HSE06 relaxation and single point, in our DFT code, 2 runs (169 atoms): 586 to 601 s each on 16 vCPUs (AMD EPYC, Intel Xeon).", "the whole cell's rough r²SCAN force constants, by finite differences, in our DFT code, 3 runs (169 atoms): 13,268 to 45,093 s each on 4 vCPUs (AMD EPYC, Intel Xeon)."]}